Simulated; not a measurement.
{"series": "Clusters of 6 atoms on monolayer MoS₂", "what_changes": "the metal", "about": "These values are gathered from the members' own records, and the series may have further members that aren't given here. A pair of members is compared in the methods that have both. The methods disagree on it if two put it in opposite orders, each by more than any stated margin, and it's otherwise too close to tell if one is within that margin. Signs are counted likewise. A percentage is null where the mean size is within the margin. Agreement between methods doesn't show that they're right.", "quantities": [{"quantity": "heaped less flat, for the whole cluster (positive if flat is lower), in eV", "methods_and_checks": ["Slab DFT in our DFT code, on the lowest flat and heaped clusters that a search with learned potentials and DFT found. Each semilocal method relaxed those, and any hybrid's or VASP's values are single points. A positive binding is a gain. One that breaks or much stretches a bond of the slab counts as reacted, and is used only where no other was found, or where most clusters react. A cluster is heaped if an atom sits on top of others, or stands over 1.2 Å above one and clearly further from the slab, so an upright one counts. Any other is called flat, and can be tilted, puckered or even three-dimensional. Either may be a saddle. This method missed our own marks against measurements. In r²SCAN+rVV10, dimers' binding on metals had a median error of 47% (0.09 eV; always guessing the measured median gives 34%), too strong in 6 of 14, with the right sign in 10 of 11 changes over 0.1 eV. Lone atoms' binding, nearly all on metals, had a median error of 26% (0.53 eV; always guessing the measured median gives 15%), too strong in 21 of 26, with the right sign in 48 of 62 changes over 0.1 eV. Whether the flat cluster of six is the lower gave the observed wetting in 50 of 59 pairs, and wrongly said 'wets' in 9 and 'does not wet' in 0, while guessing that metals alone are wetted gets 50. No nitride, silica or passivated face was among these. The search can miss a form's lowest cluster, and the slab, its mesh or a sheet's cell can be too small. A search of twice the effort from another seed, on 25 random pairs whose surface mostly stays intact, ended over 0.1 eV lower for 8 of 129 structures and as much higher for 1 (by at most 1.2 eV, or 11% of that one's binding against free atoms). It found 6 forms that the first hadn't, and missed 3. With a denser mesh (and a metal one layer thicker) or a wider sheet, the binding per atom of 12 clusters of four against free atoms moved by at most 0.09 eV (2%). Heaped less flat moved by at most 0.11 eV (10% of its mean size), but for one case whose new search missed the lowest heap, by 2.0 eV."], "members": [{"member": "Ag", "note": "Its flat form's atoms differ in height by 1.1 Å, so that form isn't a level layer. Its own record lists doubts.", "r²SCAN+rVV10": -0.32, "PBEsol": -0.33, "rev-vdW-DF2": -0.21, "HSE06+D3(BJ)": -0.29}, {"member": "Al", "note": "Its own record lists doubts.", "r²SCAN+rVV10": -0.6, "PBEsol": -0.76, "rev-vdW-DF2": -0.32, "HSE06+D3(BJ)": -0.36}, {"member": "Au", "note": "Its flat form's atoms differ in height by 1.1 Å, so that form isn't a level layer. Its own record lists doubts.", "r²SCAN+rVV10": -0.11, "PBEsol": -0.26, "rev-vdW-DF2": -0.14, "HSE06+D3(BJ)": 0.22}, {"member": "Cu", "r²SCAN+rVV10": -0.26, "PBEsol": -0.31, "rev-vdW-DF2": -0.16, "HSE06+D3(BJ)": -0.19}, {"member": "Fe", "note": "Its flat form's atoms differ in height by 0.9 Å, so that form isn't a level layer. Its own record lists doubts.", "r²SCAN+rVV10": -1.33, "PBEsol": -1.38, "rev-vdW-DF2": -1.89, "HSE06+D3(BJ)": 0.35}, {"member": "In", "note": "Its own record lists doubts.", "r²SCAN+rVV10": 0.12, "PBEsol": -0.18, "rev-vdW-DF2": 0.02, "HSE06+D3(BJ)": 0.34}, {"member": "Ir", "note": "Its own record lists doubts.", "r²SCAN+rVV10": -0.83, "PBEsol": -0.45, "rev-vdW-DF2": -0.6, "HSE06+D3(BJ)": -0.63}, {"member": "Mn", "note": "In PBEsol and rev-vdW-DF2 its lone adatom is another, from a wider search. Its own record lists doubts.", "r²SCAN+rVV10": -0.16, "PBEsol": -1.64, "rev-vdW-DF2": -1.1, "HSE06+D3(BJ)": 0.59}, {"member": "Mo", "note": "Its own record lists doubts.", "r²SCAN+rVV10": -2.48, "PBEsol": -2.82, "rev-vdW-DF2": -2.29, "HSE06+D3(BJ)": -1.86}, {"member": "Nb", "note": "Its own record lists doubts.", "PBEsol": -2.09, "HSE06+D3(BJ)": -2.07}, {"member": "Ni", "note": "Its own record lists doubts.", "r²SCAN+rVV10": 0.64, "PBEsol": 0.76, "rev-vdW-DF2": 0.49, "HSE06+D3(BJ)": 0.2}, {"member": "Pd", "note": "Its own record lists doubts.", "r²SCAN+rVV10": 0.09, "PBEsol": 0.06, "rev-vdW-DF2": 0.08, "HSE06+D3(BJ)": 0.13}, {"member": "Pt", "note": "Its own record lists doubts.", "r²SCAN+rVV10": -1.21, "PBEsol": -1.03, "rev-vdW-DF2": -1.11, "HSE06+D3(BJ)": -0.93}, {"member": "Re", "note": "Its own record lists doubts.", "r²SCAN+rVV10": -2.88, "PBEsol": -3.1, "rev-vdW-DF2": -2.56, "HSE06+D3(BJ)": -2.37}, {"member": "Rh", "note": "Its flat form's atoms differ in height by 0.8 Å, so that form isn't a level layer. Its own record lists doubts.", "r²SCAN+rVV10": -0.44, "PBEsol": -0.39, "rev-vdW-DF2": -0.41, "HSE06+D3(BJ)": -0.39}, {"member": "Ru", "note": "Its flat form's atoms differ in height by 0.9 Å, so that form isn't a level layer. Its own record lists doubts.", "r²SCAN+rVV10": -1.88, "PBEsol": -1.18, "rev-vdW-DF2": -1.39, "HSE06+D3(BJ)": -1.77}, {"member": "Sb", "note": "Its flat form's atoms differ in height by 1.1 Å, so that form isn't a level layer.", "r²SCAN+rVV10": -1.89, "PBEsol": -1.86, "rev-vdW-DF2": -1.61, "HSE06+D3(BJ)": -1.85}, {"member": "Sn", "note": "Its own record lists doubts.", "r²SCAN+rVV10": -1.23, "PBEsol": -1.4, "rev-vdW-DF2": -1.14, "HSE06+D3(BJ)": -0.79}, {"member": "Ta", "note": "A reacted structure lies 2.0 eV lower in r²SCAN+rVV10. Its own record lists doubts.", "r²SCAN+rVV10": -2.63, "PBEsol": -2.41, "rev-vdW-DF2": -2.77, "HSE06+D3(BJ)": -2.17}, {"member": "Ti", "note": "A reacted structure lies 4.5 eV lower in r²SCAN+rVV10. In PBEsol and rev-vdW-DF2 its lone adatom is another, from a wider search. Its own record lists doubts.", "r²SCAN+rVV10": 0.16, "PBEsol": 0.1, "rev-vdW-DF2": -0.07, "HSE06+D3(BJ)": 0.06}, {"member": "W", "note": "A reacted structure lies 2.2 eV lower in r²SCAN+rVV10. Its own record lists doubts.", "r²SCAN+rVV10": -3.32, "PBEsol": -3.6, "rev-vdW-DF2": -3.02, "HSE06+D3(BJ)": -2.9}, {"member": "Zn", "note": "Its own record lists doubts.", "r²SCAN+rVV10": 0.33, "PBEsol": 0.31, "rev-vdW-DF2": 0.25, "HSE06+D3(BJ)": 0.42}]}, {"quantity": "binding per atom, against lone adatoms, in eV", "methods_and_checks": ["Slab DFT in our DFT code, on the lowest flat and heaped clusters that a search with learned potentials and DFT found. Each semilocal method relaxed those, and any hybrid's or VASP's values are single points. A positive binding is a gain. One that breaks or much stretches a bond of the slab counts as reacted, and is used only where no other was found, or where most clusters react. A cluster is heaped if an atom sits on top of others, or stands over 1.2 Å above one and clearly further from the slab, so an upright one counts. Any other is called flat, and can be tilted, puckered or even three-dimensional. Either may be a saddle. This method missed our own marks against measurements. In r²SCAN+rVV10, dimers' binding on metals had a median error of 47% (0.09 eV; always guessing the measured median gives 34%), too strong in 6 of 14, with the right sign in 10 of 11 changes over 0.1 eV. Lone atoms' binding, nearly all on metals, had a median error of 26% (0.53 eV; always guessing the measured median gives 15%), too strong in 21 of 26, with the right sign in 48 of 62 changes over 0.1 eV. Whether the flat cluster of six is the lower gave the observed wetting in 50 of 59 pairs, and wrongly said 'wets' in 9 and 'does not wet' in 0, while guessing that metals alone are wetted gets 50. No nitride, silica or passivated face was among these. The search can miss a form's lowest cluster, and the slab, its mesh or a sheet's cell can be too small. A search of twice the effort from another seed, on 25 random pairs whose surface mostly stays intact, ended over 0.1 eV lower for 8 of 129 structures and as much higher for 1 (by at most 1.2 eV, or 11% of that one's binding against free atoms). It found 6 forms that the first hadn't, and missed 3. With a denser mesh (and a metal one layer thicker) or a wider sheet, the binding per atom of 12 clusters of four against free atoms moved by at most 0.09 eV (2%). Heaped less flat moved by at most 0.11 eV (10% of its mean size), but for one case whose new search missed the lowest heap, by 2.0 eV."], "members": [{"member": "Ag", "note": "Its flat form's atoms differ in height by 1.1 Å, so that form isn't a level layer. Its own record lists doubts.", "r²SCAN+rVV10": 1.11, "PBEsol": 1.12, "rev-vdW-DF2": 1.04, "HSE06+D3(BJ)": 1.02}, {"member": "Al", "note": "Its own record lists doubts.", "r²SCAN+rVV10": 0.88, "PBEsol": 0.9, "rev-vdW-DF2": 0.71, "HSE06+D3(BJ)": 0.71}, {"member": "Au", "note": "Its flat form's atoms differ in height by 1.1 Å, so that form isn't a level layer. Its own record lists doubts.", "r²SCAN+rVV10": 1.48, "PBEsol": 1.55, "rev-vdW-DF2": 1.37, "HSE06+D3(BJ)": 1.39}, {"member": "Bi", "note": "Its own record lists doubts.", "r²SCAN+rVV10": 1.78, "PBEsol": 2.13, "rev-vdW-DF2": 1.97, "HSE06+D3(BJ)": 1.82}, {"member": "Cu", "r²SCAN+rVV10": 0.91, "PBEsol": 0.91, "rev-vdW-DF2": 0.95, "HSE06+D3(BJ)": 0.85}, {"member": "Fe", "note": "Its flat form's atoms differ in height by 0.9 Å, so that form isn't a level layer. Its own record lists doubts.", "r²SCAN+rVV10": 0.9, "PBEsol": 0.9, "rev-vdW-DF2": 0.96, "HSE06+D3(BJ)": 0.86}, {"member": "In", "note": "Its own record lists doubts.", "r²SCAN+rVV10": 0.54, "PBEsol": 0.64, "rev-vdW-DF2": 0.5, "HSE06+D3(BJ)": 0.36}, {"member": "Ir", "note": "Its own record lists doubts.", "r²SCAN+rVV10": 1.64, "PBEsol": 1.51, "rev-vdW-DF2": 1.64, "HSE06+D3(BJ)": 1.36}, {"member": "Mn", "note": "In PBEsol and rev-vdW-DF2 its lone adatom is another, from a wider search. Its own record lists doubts.", "r²SCAN+rVV10": 0.84, "PBEsol": 0.98, "rev-vdW-DF2": 0.93, "HSE06+D3(BJ)": 0.64}, {"member": "Mo", "note": "Its own record lists doubts.", "r²SCAN+rVV10": 2.28, "HSE06+D3(BJ)": 1.9}, {"member": "Nb", "note": "Its own record lists doubts.", "r²SCAN+rVV10": 2.03, "HSE06+D3(BJ)": 1.91}, {"member": "Ni", "note": "Its own record lists doubts.", "r²SCAN+rVV10": 0.14, "PBEsol": 0.16, "rev-vdW-DF2": 0.13, "HSE06+D3(BJ)": 0.12}, {"member": "Pd", "note": "Its own record lists doubts.", "r²SCAN+rVV10": 0.31, "PBEsol": 0.26, "rev-vdW-DF2": 0.29, "HSE06+D3(BJ)": 0.23}, {"member": "Pt", "note": "Its own record lists doubts.", "r²SCAN+rVV10": 1.08, "PBEsol": 0.89, "rev-vdW-DF2": 1.03, "HSE06+D3(BJ)": 0.84}, {"member": "Re", "note": "Its own record lists doubts.", "r²SCAN+rVV10": 3.14, "PBEsol": 3.21, "rev-vdW-DF2": 3.23, "HSE06+D3(BJ)": 2.83}, {"member": "Rh", "note": "Its flat form's atoms differ in height by 0.8 Å, so that form isn't a level layer. Its own record lists doubts.", "r²SCAN+rVV10": 0.84, "PBEsol": 0.86, "rev-vdW-DF2": 0.88, "HSE06+D3(BJ)": 0.67}, {"member": "Ru", "note": "Its flat form's atoms differ in height by 0.9 Å, so that form isn't a level layer. Its own record lists doubts.", "r²SCAN+rVV10": 1.3, "PBEsol": 1.41, "rev-vdW-DF2": 1.43, "HSE06+D3(BJ)": 1.0}, {"member": "Sb", "note": "Its flat form's atoms differ in height by 1.1 Å, so that form isn't a level layer.", "r²SCAN+rVV10": 2.09, "PBEsol": 2.18, "rev-vdW-DF2": 2.03, "HSE06+D3(BJ)": 2.06}, {"member": "Sn", "note": "Its own record lists doubts.", "r²SCAN+rVV10": 1.61, "PBEsol": 1.77, "rev-vdW-DF2": 1.57, "HSE06+D3(BJ)": 1.5}, {"member": "Ta", "note": "A reacted structure lies 2.0 eV lower in r²SCAN+rVV10. Its own record lists doubts.", "r²SCAN+rVV10": 2.68, "PBEsol": 2.83, "rev-vdW-DF2": 2.73, "HSE06+D3(BJ)": 2.68}, {"member": "Ti", "note": "A reacted structure lies 4.5 eV lower in r²SCAN+rVV10. In PBEsol and rev-vdW-DF2 its lone adatom is another, from a wider search. Its own record lists doubts.", "r²SCAN+rVV10": 1.17, "PBEsol": 1.36, "rev-vdW-DF2": 1.25, "HSE06+D3(BJ)": 1.02}, {"member": "W", "note": "A reacted structure lies 2.2 eV lower in r²SCAN+rVV10. Its own record lists doubts.", "r²SCAN+rVV10": 3.22, "HSE06+D3(BJ)": 3.02}, {"member": "Zn", "note": "Its own record lists doubts.", "r²SCAN+rVV10": 0.44, "PBEsol": 0.44, "rev-vdW-DF2": 0.23, "HSE06+D3(BJ)": 0.19}]}, {"quantity": "energy per atom over the bulk metal, in eV", "methods_and_checks": ["Slab DFT in our DFT code, on the lowest flat and heaped clusters that a search with learned potentials and DFT found. Each semilocal method relaxed those, and any hybrid's or VASP's values are single points. A positive binding is a gain. One that breaks or much stretches a bond of the slab counts as reacted, and is used only where no other was found, or where most clusters react. A cluster is heaped if an atom sits on top of others, or stands over 1.2 Å above one and clearly further from the slab, so an upright one counts. Any other is called flat, and can be tilted, puckered or even three-dimensional. Either may be a saddle. This method missed our own marks against measurements. In r²SCAN+rVV10, dimers' binding on metals had a median error of 47% (0.09 eV; always guessing the measured median gives 34%), too strong in 6 of 14, with the right sign in 10 of 11 changes over 0.1 eV. Lone atoms' binding, nearly all on metals, had a median error of 26% (0.53 eV; always guessing the measured median gives 15%), too strong in 21 of 26, with the right sign in 48 of 62 changes over 0.1 eV. Whether the flat cluster of six is the lower gave the observed wetting in 50 of 59 pairs, and wrongly said 'wets' in 9 and 'does not wet' in 0, while guessing that metals alone are wetted gets 50. No nitride, silica or passivated face was among these. The search can miss a form's lowest cluster, and the slab, its mesh or a sheet's cell can be too small. A search of twice the effort from another seed, on 25 random pairs whose surface mostly stays intact, ended over 0.1 eV lower for 8 of 129 structures and as much higher for 1 (by at most 1.2 eV, or 11% of that one's binding against free atoms). It found 6 forms that the first hadn't, and missed 3. With a denser mesh (and a metal one layer thicker) or a wider sheet, the binding per atom of 12 clusters of four against free atoms moved by at most 0.09 eV (2%). Heaped less flat moved by at most 0.11 eV (10% of its mean size), but for one case whose new search missed the lowest heap, by 2.0 eV."], "members": [{"member": "Ag", "note": "Its flat form's atoms differ in height by 1.1 Å, so that form isn't a level layer. Its own record lists doubts.", "r²SCAN+rVV10": 1.19, "PBEsol": 1.14, "rev-vdW-DF2": 1.02}, {"member": "Al", "note": "Its own record lists doubts.", "r²SCAN+rVV10": 1.33, "PBEsol": 1.26, "rev-vdW-DF2": 1.12}, {"member": "Au", "note": "Its flat form's atoms differ in height by 1.1 Å, so that form isn't a level layer. Its own record lists doubts.", "r²SCAN+rVV10": 1.3, "PBEsol": 1.2, "rev-vdW-DF2": 1.1}, {"member": "Cu", "r²SCAN+rVV10": 1.44, "PBEsol": 1.37, "rev-vdW-DF2": 1.25}, {"member": "Fe", "note": "Its flat form's atoms differ in height by 0.9 Å, so that form isn't a level layer. Its own record lists doubts.", "r²SCAN+rVV10": 1.92, "PBEsol": 1.89, "rev-vdW-DF2": 1.79}, {"member": "Ir", "note": "Its own record lists doubts.", "r²SCAN+rVV10": 2.75, "PBEsol": 2.78, "rev-vdW-DF2": 2.62}, {"member": "Mo", "note": "Its own record lists doubts.", "r²SCAN+rVV10": 2.55, "PBEsol": 2.47, "rev-vdW-DF2": 2.42}, {"member": "Nb", "note": "Its own record lists doubts.", "r²SCAN+rVV10": 2.1, "PBEsol": 2.07, "rev-vdW-DF2": 2.05}, {"member": "Ni", "note": "Its own record lists doubts.", "r²SCAN+rVV10": 1.44, "PBEsol": 1.26, "rev-vdW-DF2": 1.32}, {"member": "Pd", "note": "Its own record lists doubts.", "r²SCAN+rVV10": 1.49, "PBEsol": 1.4, "rev-vdW-DF2": 1.4}, {"member": "Pt", "note": "Its own record lists doubts.", "r²SCAN+rVV10": 1.92, "PBEsol": 1.92, "rev-vdW-DF2": 1.8}, {"member": "Re", "note": "Its own record lists doubts.", "r²SCAN+rVV10": 3.14, "PBEsol": 3.08, "rev-vdW-DF2": 2.99}, {"member": "Rh", "note": "Its flat form's atoms differ in height by 0.8 Å, so that form isn't a level layer. Its own record lists doubts.", "r²SCAN+rVV10": 1.97, "PBEsol": 1.96, "rev-vdW-DF2": 1.96}, {"member": "Ru", "note": "Its flat form's atoms differ in height by 0.9 Å, so that form isn't a level layer. Its own record lists doubts.", "r²SCAN+rVV10": 2.53, "PBEsol": 2.6, "rev-vdW-DF2": 2.54}, {"member": "Ta", "note": "A reacted structure lies 2.0 eV lower in r²SCAN+rVV10. Its own record lists doubts.", "r²SCAN+rVV10": 2.54, "PBEsol": 2.43, "rev-vdW-DF2": 2.39}, {"member": "Ti", "note": "A reacted structure lies 4.5 eV lower in r²SCAN+rVV10. In PBEsol and rev-vdW-DF2 its lone adatom is another, from a wider search. Its own record lists doubts.", "r²SCAN+rVV10": 1.28, "PBEsol": 1.3, "rev-vdW-DF2": 1.31}, {"member": "W", "note": "A reacted structure lies 2.2 eV lower in r²SCAN+rVV10. Its own record lists doubts.", "r²SCAN+rVV10": 3.21, "PBEsol": 3.04, "rev-vdW-DF2": 2.96}, {"member": "Zn", "note": "Its own record lists doubts.", "r²SCAN+rVV10": 1.06, "PBEsol": 0.98, "rev-vdW-DF2": 0.72}], "agreement": {"margin": 0.04, "all methods": {"on_each_member's_sign": {"agree": 18, "disagree": 0}, "on_each_pair's_order": {"agree": 139, "disagree": 3, "too_close_to_tell": 11}}, "PBEsol against r²SCAN+rVV10": {"on_each_member's_sign": {"agree": 18, "disagree": 0}, "on_each_pair's_order": {"agree": 140, "disagree": 0, "too_close_to_tell": 13}, "mean_difference": -0.0561, "mean_absolute_difference_as_percent_of_the_mean_size": 3.6, "mean_absolute_difference_in_changes_between_members_as_percent_of_their_mean_size": 9.4}, "rev-vdW-DF2 against r²SCAN+rVV10": {"on_each_member's_sign": {"agree": 18, "disagree": 0}, "on_each_pair's_order": {"agree": 142, "disagree": 2, "too_close_to_tell": 9}, "mean_difference": -0.133, "mean_absolute_difference_as_percent_of_the_mean_size": 7.1, "mean_absolute_difference_in_changes_between_members_as_percent_of_their_mean_size": 13.0}}}]}